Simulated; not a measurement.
{"material": "P4/nmm Bi₂OS₂(001) on F-43m ZnS(110)", "family": "junctions of semiconductors and insulators", "design": {"substrate": "ZnS", "film": "Bi2OS2", "fit": 1}, "method": "One abrupt interface between two stoichiometric slabs in vacuum, at 0 K, with the film strained to the substrate. Indices are on the axes of each space group's standard setting. Each crystal was relaxed beforehand in r²SCAN+rVV10 in VASP. The learned potential PET-MAD ranked its faces and endings, and with D3 chose the arrangement, and but for magnetic metals and some other magnets set the film's thinning and inner displacements and each slab's far face, which DFT holds as they are. r²SCAN+rVV10 in our DFT code (PAW, 480 eV, dipole correction) relaxed up to 6 Å on each side of the interface, and the same atoms of each slab alone, for up to three pairs of endings. The values are those of the pair with the highest work of separation less the cost of its two cuts, which is the potential's less what the bare slabs gain in DFT. Band edges are those of the unstrained bulk crystals in HSE06, plus any spin–orbit shift, lined up by the atoms' potentials in each slab's middle, and followed to the interface along any field there. The spin–orbit shifts of Bi₂OS₂ are HSE06's own, on that build. They're how far the whole zone's edges move, against the mean potential, when the coupling is turned on. The spin–orbit shifts of ZnS are from r²SCAN in VASP.", "check_against_measurements": {"summary": "The valence offsets were compared with published measurements on 103 pairs, whatever face was measured, and the conduction offsets on 40, many of them derived from measured gaps. They were 0.91 and 0.93 eV off (root mean square). Half of the valence offsets were within 0.38 eV, but 19 missed by over 1 eV, and the worst by 3.9 eV. Sorted afterwards, those with a face that is said to be made neutral by a partly filled plane, or with a warning of a field, did no better than predicting no change, and those with a gap of over 6 eV were about 1.2 eV off. The work and the dipole are unchecked. About a fifth of the library was added after this comparison: most of its magnets, ordered alloys and semimetals, every crystal of over 24 atoms, and those with Pr, Nd or a noble gas.", "properties": {"valence offset": {"bar": "missed, with a mean error in a change of 0.92 eV, against a bar of 0.35 and 1.76 for predicting no change", "least_change_taken_as_resolved": "0.95 eV"}, "conduction offset": {"bar": "missed, with a mean error in a change of 0.70 eV, against a bar of 0.35 and 1.42 for predicting no change", "least_change_taken_as_resolved": "0.95 eV"}}}, "known_limit": "Our DFT code often warns that a k-mesh, which is shifted off Γ, lacks the crystal's symmetry. For 107 bulk crystals with that warning, the HSE06 gaps were within 0.1 eV of VASP's. Its effect on the slabs is untested.", "warnings": ["Nothing tests how far the two crystals would react in time, or whether this interface could be grown. Other faces, endings or oxygen contents can give very different values."], "caution": "Some of these results are doubtful; see the notes after them.", "substrate": {"formula": "ZnS", "space_group": "F-43m", "lattice_lengths_A": [5.37, 5.37, 5.37], "face": "(110)", "cells_in_the_ending": 1, "outer_planes_before_relaxing": "ZnS, ZnS at 1.9 Å", "on_the_relaxed_bare_face": "each element's outermost atom lies at a depth of 0.0 Å for S and 0.6 Å for Zn", "hse06_gap_eV": 3.4, "r2scan_rvv10_gap_without_spin_orbit_coupling_eV": 2.7, "spin_orbit_coupling_included": true, "bare_ionisation_energy_eV": 6.79, "bare_electron_affinity_eV": 3.39}, "film": {"formula": "Bi2OS2", "space_group": "P4/nmm", "lattice_lengths_A": [3.951, 3.951, 13.92], "face": "(001)", "cells_in_the_ending": 1, "outer_planes_before_relaxing": "S, Bi at 0.4 Å, S at 2.9 Å", "on_the_relaxed_bare_face": "each element's outermost atom lies at a depth of 0.0 Å for S, 0.4 Å for Bi and 5.6 Å for O", "note": "The lattice lengths are the unstrained crystal's, and the bare levels the strained film's.", "hse06_gap_eV": 0.66, "r2scan_rvv10_gap_without_spin_orbit_coupling_eV": 1.16, "spin_orbit_coupling_included": true, "bare_ionisation_energy_eV": 5.46, "bare_electron_affinity_eV": 4.79}, "fit": "4 cells of Bi₂OS₂(001) on 3 of ZnS(110), with [110] along [001], in 61.2 Å² and 140 atoms; the film is strained by +1.9% and −3.9% in the plane and +1.3% along its normal", "values": {"valence_offset_eV": 0.94, "conduction_offset_eV": -1.8, "work_of_separation_J_per_m2": 0.29, "shortest_distance_across_A": 2.53, "interface_dipole_eV": -0.39, "alignment": "straddling (type I), with the lower conduction edge in Bi₂OS₂ and the higher valence edge in Bi₂OS₂"}, "standard_errors": {}, "definitions": {"valence_offset_eV": "The film's valence edge less the substrate's.", "conduction_offset_eV": "The film's conduction edge less the substrate's.", "work_of_separation_J_per_m2": "The energy to part the interface into two relaxed slabs, with the film still strained.", "shortest_distance_across_A": "The shortest distance between an atom of the substrate and one of the film.", "interface_dipole_eV": "How far joining raises the film's levels against the substrate's, from where a common vacuum level puts them."}, "search": ["the learned potential PET-MAD, with D3's dispersion, relaxed 32 placings, and has a work of separation of 0.32 J/m² for this one", "ZnS ends, before relaxing and in one cell of its face, in ZnS, ZnS at 1.9 Å", "Bi₂OS₂ ends, before relaxing and in one cell of its face, in S, Bi at 0.4 Å, S at 2.9 Å"], "other_endings": [], "bonding": "shortest distance across 2.53 Å (S–Zn, the film's atom first); contacts within 1.17 times their covalent radii and 0.7 Å of both atoms' shortest: S–Zn 1.6 per nm² at 2.53 Å", "structure": {"cell_A": [[0.0, 5.37, 0.0], [-11.392, 0.0, 0.0], [0.0, 0.0, 60.48]], "symbols": "Zn S Zn S Zn S Zn S Zn S Zn S Zn S Zn S Zn S Zn S Zn S Zn S Zn S Zn S Zn S Zn S Zn S Zn S Zn S Zn S Zn S Zn S Zn S Zn S Zn S Zn S Zn S Zn S Zn S Zn S S Bi S Bi O O Bi S Bi S S Bi S Bi O O Bi S Bi S S Bi S Bi O O Bi S Bi S S Bi S Bi O O Bi S Bi S S Bi S Bi O O Bi S Bi S S Bi S Bi O O Bi S Bi S S Bi S Bi O O Bi S Bi S S Bi S Bi O O Bi S Bi S", "substrate_atoms": 60, "positions_from_the_learned_potential_A": [[-5.7, 3.07, 8.23], [-3.8, 4.12, 7.66], [-7.59, 5.37, 9.6], [-5.7, 1.34, 9.71], [-5.7, 2.7, 11.61], [-7.59, 4.05, 11.56], [-3.8, 5.37, 13.48], [-5.7, 1.34, 13.48], [-5.7, 2.69, 15.38], [-3.8, 4.03, 15.38], [-7.6, 0.0, 17.28], [-5.7, 1.34, 17.28], [-5.7, 2.69, 19.18], [-7.6, 4.03, 19.18], [-7.58, 0.01, 21.04], [-5.68, 1.35, 21.08], [-5.64, 2.67, 23.02], [-7.56, 4.03, 22.95], [-7.58, 0.38, 24.42], [-5.67, 1.42, 24.95], [-1.9, 3.07, 8.23], [-0.0, 4.12, 7.66], [-3.8, 5.37, 9.6], [-1.9, 1.34, 9.71], [-1.9, 2.7, 11.61], [-3.8, 4.05, 11.56], [-0.0, 5.37, 13.48], [-1.9, 1.34, 13.48], [-1.9, 2.69, 15.38], [-0.0, 4.03, 15.38], [-3.8, 0.0, 17.28], [-1.9, 1.34, 17.28], [-1.9, 2.69, 19.18], [-3.8, 4.03, 19.18], [-3.79, 5.36, 21.09], [-1.9, 1.35, 21.08], [-1.94, 2.63, 23.03], [-3.78, 4.04, 23.02], [-3.8, 0.06, 24.87], [-1.9, 1.39, 24.97], [-9.5, 3.07, 8.23], [-7.6, 4.12, 7.66], [-11.39, 5.37, 9.6], [-9.49, 1.34, 9.71], [-9.49, 2.7, 11.61], [-11.39, 4.05, 11.56], [-7.6, 5.37, 13.48], [-9.49, 1.34, 13.48], [-9.49, 2.69, 15.38], [-7.6, 4.03, 15.38], [0.0, 0.0, 17.28], [-9.49, 1.34, 17.28], [-9.49, 2.69, 19.18], [0.0, 4.03, 19.18], [-0.01, 0.01, 21.05], [-9.49, 1.35, 21.08], [-9.49, 2.73, 22.98], [-0.03, 4.01, 22.94], [-11.39, 0.34, 24.43], [-9.49, 1.45, 24.89], [-10.14, 1.78, 52.82], [-1.59, 1.78, 52.39], [-1.58, 1.78, 49.9], [-10.12, 1.78, 48.54], [-0.16, 0.43, 47.27], [-0.16, 3.12, 47.27], [-1.59, 1.78, 46.0], [-10.13, 1.78, 44.62], [-10.13, 1.78, 42.11], [-1.58, 1.78, 41.68], [-10.14, 1.78, 38.76], [-1.58, 1.78, 38.33], [-1.58, 1.78, 35.82], [-10.12, 1.78, 34.44], [-0.16, 0.43, 33.17], [-0.16, 3.12, 33.17], [-1.59, 1.78, 31.91], [-10.11, 1.78, 30.61], [-9.96, 1.76, 28.1], [-1.61, 1.81, 28.45], [-4.44, 1.78, 52.82], [-7.29, 1.78, 52.39], [-7.28, 1.78, 49.9], [-4.43, 1.78, 48.54], [-5.86, 0.43, 47.27], [-5.86, 3.12, 47.27], [-7.28, 1.78, 46.0], [-4.43, 1.78, 44.62], [-4.43, 1.78, 42.11], [-7.28, 1.78, 41.68], [-4.44, 1.78, 38.76], [-7.28, 1.78, 38.33], [-7.28, 1.78, 35.82], [-4.43, 1.78, 34.44], [-5.86, 0.43, 33.17], [-5.86, 3.12, 33.17], [-7.28, 1.78, 31.91], [-4.48, 1.77, 30.51], [-4.21, 1.79, 28.02], [-7.33, 1.75, 28.12], [-1.6, 4.46, 52.82], [-4.44, 4.46, 52.39], [-4.43, 4.47, 49.9], [-1.58, 4.46, 48.54], [-3.01, 3.12, 47.27], [-3.01, 0.43, 47.27], [-4.43, 4.46, 46.0], [-1.58, 4.46, 44.62], [-1.58, 4.46, 42.11], [-4.43, 4.46, 41.68], [-1.59, 4.46, 38.76], [-4.43, 4.46, 38.33], [-4.43, 4.46, 35.82], [-1.58, 4.46, 34.44], [-3.01, 3.12, 33.17], [-3.01, 0.43, 33.17], [-4.43, 4.46, 31.91], [-1.6, 4.48, 30.52], [-1.4, 4.46, 28.01], [-4.01, 4.53, 27.19], [-7.29, 4.46, 52.82], [-10.14, 4.46, 52.39], [-10.13, 4.47, 49.9], [-7.28, 4.46, 48.54], [-8.71, 3.12, 47.27], [-8.71, 0.43, 47.27], [-10.13, 4.46, 46.0], [-7.28, 4.46, 44.62], [-7.28, 4.46, 42.11], [-10.13, 4.46, 41.68], [-7.29, 4.46, 38.76], [-10.13, 4.46, 38.33], [-10.13, 4.46, 35.82], [-7.28, 4.46, 34.44], [-8.71, 3.12, 33.17], [-8.71, 0.43, 33.17], [-10.13, 4.46, 31.91], [-7.26, 4.45, 30.56], [-7.21, 4.42, 28.07], [-9.84, 4.41, 27.55]], "relaxed_positions_A": [[-5.7, 3.07, 8.23], [-3.8, 4.12, 7.66], [-7.59, 5.37, 9.6], [-5.7, 1.34, 9.71], [-5.7, 2.7, 11.61], [-7.59, 4.05, 11.56], [-3.8, 5.37, 13.48], [-5.7, 1.34, 13.48], [-5.7, 2.69, 15.38], [-3.8, 4.03, 15.38], [-7.6, 0.0, 17.28], [-5.7, 1.34, 17.28], [-5.7, 2.69, 19.18], [-7.6, 4.03, 19.18], [-7.59, 0.01, 21.05], [-5.68, 1.35, 21.08], [-5.64, 2.67, 23.01], [-7.57, 4.03, 22.95], [-7.57, 0.38, 24.42], [-5.67, 1.43, 24.93], [-1.9, 3.07, 8.23], [-0.0, 4.12, 7.66], [-3.8, 5.37, 9.6], [-1.9, 1.34, 9.71], [-1.9, 2.7, 11.61], [-3.8, 4.05, 11.56], [0.0, 5.37, 13.48], [-1.9, 1.34, 13.48], [-1.9, 2.69, 15.38], [0.0, 4.03, 15.38], [-3.8, 0.0, 17.28], [-1.9, 1.34, 17.28], [-1.9, 2.69, 19.18], [-3.8, 4.03, 19.18], [-3.79, 5.36, 21.1], [-1.9, 1.35, 21.08], [-1.94, 2.62, 23.05], [-3.78, 4.03, 23.02], [-3.82, 0.06, 24.87], [-1.9, 1.37, 24.99], [-9.5, 3.07, 8.23], [-7.6, 4.12, 7.66], [-11.39, 5.37, 9.6], [-9.49, 1.34, 9.71], [-9.49, 2.7, 11.61], [-11.39, 4.05, 11.56], [-7.6, 5.37, 13.48], [-9.49, 1.34, 13.48], [-9.49, 2.69, 15.38], [-7.6, 4.03, 15.38], [0.0, 0.0, 17.28], [-9.49, 1.34, 17.28], [-9.49, 2.69, 19.18], [0.0, 4.03, 19.18], [-0.01, 0.01, 21.06], [-9.49, 1.35, 21.08], [-9.49, 2.73, 22.99], [-0.03, 4.0, 22.95], [-11.39, 0.32, 24.45], [-9.49, 1.45, 24.91], [-10.1, 1.79, 52.86], [-1.55, 1.79, 52.44], [-1.54, 1.79, 49.95], [-10.08, 1.79, 48.58], [-0.12, 0.45, 47.32], [-0.12, 3.13, 47.32], [-1.55, 1.79, 46.05], [-10.09, 1.79, 44.66], [-10.09, 1.79, 42.15], [-1.54, 1.79, 41.73], [-10.1, 1.79, 38.81], [-1.55, 1.79, 38.38], [-1.55, 1.79, 35.87], [-10.08, 1.79, 34.49], [-0.12, 0.45, 33.22], [-0.12, 3.13, 33.22], [-1.55, 1.79, 31.95], [-10.05, 1.79, 30.64], [-10.0, 1.78, 28.14], [-1.56, 1.81, 28.43], [-4.41, 1.79, 52.86], [-7.25, 1.79, 52.44], [-7.24, 1.79, 49.95], [-4.39, 1.79, 48.58], [-5.82, 0.45, 47.32], [-5.82, 3.13, 47.32], [-7.24, 1.79, 46.05], [-4.39, 1.79, 44.66], [-4.39, 1.79, 42.15], [-7.24, 1.79, 41.73], [-4.4, 1.79, 38.81], [-7.24, 1.79, 38.38], [-7.24, 1.79, 35.87], [-4.39, 1.79, 34.49], [-5.82, 0.45, 33.22], [-5.82, 3.13, 33.22], [-7.24, 1.79, 31.95], [-4.43, 1.78, 30.54], [-4.26, 1.81, 28.05], [-7.28, 1.78, 28.0], [-1.56, 4.47, 52.86], [-4.4, 4.48, 52.44], [-4.39, 4.48, 49.95], [-1.54, 4.48, 48.58], [-2.97, 3.13, 47.32], [-2.97, 0.45, 47.32], [-4.39, 4.47, 46.05], [-1.55, 4.47, 44.66], [-1.54, 4.47, 42.15], [-4.39, 4.47, 41.73], [-1.55, 4.47, 38.81], [-4.39, 4.47, 38.38], [-4.39, 4.47, 35.87], [-1.54, 4.48, 34.49], [-2.97, 3.13, 33.22], [-2.97, 0.45, 33.22], [-4.39, 4.47, 31.95], [-1.56, 4.48, 30.55], [-1.45, 4.48, 28.05], [-4.13, 4.54, 27.22], [-7.25, 4.47, 52.86], [-10.1, 4.48, 52.44], [-10.09, 4.48, 49.95], [-7.24, 4.48, 48.58], [-8.67, 3.13, 47.32], [-8.67, 0.45, 47.32], [-10.09, 4.47, 46.05], [-7.24, 4.47, 44.66], [-7.24, 4.47, 42.15], [-10.09, 4.47, 41.73], [-7.25, 4.47, 38.81], [-10.09, 4.47, 38.38], [-10.09, 4.47, 35.87], [-7.24, 4.48, 34.49], [-8.67, 3.13, 33.22], [-8.67, 0.45, 33.22], [-10.09, 4.47, 31.95], [-7.22, 4.47, 30.57], [-7.25, 4.46, 28.09], [-9.95, 4.45, 27.64]], "largest_force_eV_per_A": 0.015}, "notes_on_the_results": {"warnings": ["The comparison with measurements had no search of the whole zone, and took every spin–orbit shift from r²SCAN, so it doesn't test how the edges of Bi₂OS₂ are found here."]}, "run_times": ["structure search with the learned potential PET-MAD and D3 (140 atoms): 177 s on 16 vCPUs (AMD EPYC).", "r²SCAN+rVV10 potentials and edges of a bulk crystal in our DFT code, 2 runs (2 to 10 atoms): 4 to 5 s each on 16 vCPUs (AMD EPYC).", "HSE06 band edges of a bulk crystal in our DFT code, 2 runs (2 to 10 atoms): 9 s each on 16 vCPUs (AMD EPYC, Intel Xeon).", "r²SCAN+rVV10 relaxation of a slab in our DFT code, 3 runs (60 to 140 atoms): 34 to 423 s each on 16 vCPUs (Intel Xeon).", "r²SCAN+rVV10 single point of a slab in our DFT code, 3 runs (60 to 140 atoms): 52 to 164 s each on 16 vCPUs (Intel Xeon).", "HSE06 band edges of ZnS, at listed points and over the zone, in our DFT code (2 atoms): 8 s on 16 vCPUs (AMD EPYC).", "HSE06 band edges of Bi₂OS₂, at listed points and over the zone, in our DFT code (10 atoms): 23 s on 16 vCPUs (Intel Xeon).", "HSE06 band edges of Bi₂OS₂ over the zone, without and with spin–orbit coupling, each started from r²SCAN, in our DFT code (10 atoms): 63 s on 16 vCPUs (Intel Xeon)."]}